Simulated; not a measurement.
{"material": "P6₃/m Ba₄Ta₂O₉(10-10) on C2/m Al₂O₃(100)", "family": "junctions of semiconductors and insulators", "design": {"substrate": "Al2O3 C2/m", "film": "Ba4Ta2O9", "fit": 1}, "method": "One abrupt interface between two stoichiometric slabs in vacuum, at 0 K, with the film strained to the substrate. Indices are on the axes of each space group's standard setting. Each crystal was relaxed beforehand in r²SCAN+rVV10 in VASP. The learned potential PET-MAD ranked its faces and endings, and with D3 chose the arrangement, and but for magnetic metals and some other magnets set the film's thinning and inner displacements and each slab's far face, which DFT holds as they are. r²SCAN+rVV10 in our DFT code (PAW, 480 eV, dipole correction) relaxed up to 6 Å on each side of the interface, and the same atoms of each slab alone, for up to three pairs of endings. The values are those of the pair with the highest work of separation less the cost of its two cuts, which is the potential's less what the bare slabs gain in DFT. Band edges are those of the unstrained bulk crystals in HSE06, plus any spin–orbit shift from r²SCAN in VASP, lined up by the atoms' potentials in each slab's middle, and followed to the interface along any field there.", "check_against_measurements": {"summary": "The valence offsets were compared with published measurements on 103 pairs, whatever face was measured, and the conduction offsets on 40, many of them derived from measured gaps. They were 0.91 and 0.93 eV off (root mean square). Half of the valence offsets were within 0.38 eV, but 19 missed by over 1 eV, and the worst by 3.9 eV. Sorted afterwards, those with a face that is said to be made neutral by a partly filled plane, or with a warning of a field, did no better than predicting no change, and those with a gap of over 6 eV were about 1.2 eV off. The work and the dipole are unchecked. About a fifth of the library was added after this comparison: most of its magnets, ordered alloys and semimetals, every crystal of over 24 atoms, and those with Pr, Nd or a noble gas.", "properties": {"valence offset": {"bar": "missed, with a mean error in a change of 0.92 eV, against a bar of 0.35 and 1.76 for predicting no change", "least_change_taken_as_resolved": "0.95 eV"}, "conduction offset": {"bar": "missed, with a mean error in a change of 0.70 eV, against a bar of 0.35 and 1.42 for predicting no change", "least_change_taken_as_resolved": "0.95 eV"}}}, "known_limit": "Our DFT code often warns that a k-mesh, which is shifted off Γ, lacks the crystal's symmetry. For 107 bulk crystals with that warning, the HSE06 gaps were within 0.1 eV of VASP's. Its effect on the slabs is untested.", "warnings": ["Only those faces of Ba₄Ta₂O₉ that have small cells were tried, so it may have one of lower energy.", "Nothing tests how far the two crystals would react in time, or whether this interface could be grown. Other faces, endings or oxygen contents can give very different values."], "caution": "Some of these results are doubtful; see the notes after them.", "substrate": {"formula": "Al2O3", "space_group": "C2/m", "lattice_lengths_A": [11.754, 2.903, 5.61], "face": "(100)", "cells_in_the_ending": 1, "outer_planes_before_relaxing": "AlO₂, Al at 0.9 Å, O₂ at 2.0 Å", "on_the_relaxed_bare_face": "each element's outermost atom lies at a depth of 0.0 Å for O and 0.3 Å for Al", "hse06_gap_eV": 6.64, "r2scan_rvv10_gap_without_spin_orbit_coupling_eV": 5.57, "spin_orbit_coupling_included": false, "bare_ionisation_energy_eV": 7.94, "bare_electron_affinity_eV": 1.3}, "film": {"formula": "Ba4Ta2O9", "space_group": "P6_3/m", "lattice_lengths_A": [6.069, 6.069, 16.417], "face": "(10-10)", "cells_in_the_ending": 1, "outer_planes_before_relaxing": "Ba₂O₂, O at 0.7 Å, O at 1.2 Å, Ta₂ at 1.8 Å (the cut goes through a plane of O₃, and leaves it partly filled, with O)", "on_the_relaxed_bare_face": "each element's outermost atom lies at a depth of 0.0 Å for Ba, 0.0 Å for O and 1.6 Å for Ta", "note": "The lattice lengths are the unstrained crystal's, and the bare levels the strained film's.", "hse06_gap_eV": 5.6, "r2scan_rvv10_gap_without_spin_orbit_coupling_eV": 4.56, "spin_orbit_coupling_included": true, "bare_ionisation_energy_eV": 4.5, "bare_electron_affinity_eV": -1.1}, "fit": "1 cell of Ba₄Ta₂O₉(10-10) on 6 of Al₂O₃(100), with [1-210] along [010], in 97.7 Å² and 360 atoms; the film is strained by +2.5% and −4.3% in the plane and +1.2% along its normal", "values": {"valence_offset_eV": 1.1, "conduction_offset_eV": 0.06, "work_of_separation_J_per_m2": 0.5, "shortest_distance_across_A": 1.93, "interface_dipole_eV": -2.33, "alignment": "between types I and II, as the two conduction edges are nearly level"}, "standard_errors": {}, "definitions": {"valence_offset_eV": "The film's valence edge less the substrate's.", "conduction_offset_eV": "The film's conduction edge less the substrate's.", "work_of_separation_J_per_m2": "The energy to part the interface into two relaxed slabs, with the film still strained.", "shortest_distance_across_A": "The shortest distance between an atom of the substrate and one of the film.", "interface_dipole_eV": "How far joining raises the film's levels against the substrate's, from where a common vacuum level puts them."}, "search": ["the learned potential PET-MAD, with D3's dispersion, relaxed 32 placings, and has a work of separation of 0.50 J/m² for this one", "Al₂O₃ ends, before relaxing and in one cell of its face, in AlO₂, Al at 0.9 Å, O₂ at 2.0 Å", "Ba₄Ta₂O₉ ends, before relaxing and in one cell of its face, in Ba₂O₂, O at 0.7 Å, O at 1.2 Å, Ta₂ at 1.8 Å (the cut goes through a plane of O₃, and leaves it partly filled, with O)"], "other_endings": [], "bonding": "shortest distance across 1.93 Å (O–Al, the film's atom first); contacts within 1.17 times their covalent radii and 0.7 Å of both atoms' shortest: O–Al 2.0 per nm² at 1.93 Å, Ba–O 4.1 per nm² at 2.80–2.84 Å, Ba–Al 2.0 per nm² at 2.93–2.94 Å", "structure": {"cell_A": [[5.806, 0.0, 0.0], [0.0, 16.829, 0.0], [0.0, 0.0, 60.48]], "symbols": "O O Al Al O O Al Al O O O O Al Al O O Al Al O O O O Al Al O O Al Al O O O O Al Al O O Al Al O O O O Al Al O O Al Al O O O O Al Al O O Al Al O O O O Al Al O O Al Al O O O O Al Al O O Al Al O O O O Al Al O O Al Al O O O O Al Al O O Al Al O O O O Al Al O O Al Al O O O O Al Al O O Al Al O O O O Al Al O O Al Al O O O O Al Al O O Al Al O O O O Al Al O O Al Al O O O O Al Al O O Al Al O O O O Al Al O O Al Al O O O O Al Al O O Al Al O O O O Al Al O O Al Al O O O O Al Al O O Al Al O O O O Al Al O O Al Al O O O O Al Al O O Al Al O O O O Al Al O O Al Al O O O O Al Al O O Al Al O O Ba Ba O O O O Ta Ta O O O O O Ba Ba Ba Ba O O O O O Ba Ba Ta Ta O O O O O O O O Ba Ba Ta Ta O O O O O Ba Ba Ba Ba O O O O O Ba Ba Ta Ta O O O O O O O O Ba Ba Ta Ta O O O O O Ba Ba Ba Ba O O O O O Ba Ba Ta Ta O O O O O O O O Ba Ba Ta Ta O O O O O Ba Ba Ba Ba O O O O O Ta Ta O O O O Ba Ba", "substrate_atoms": 240, "positions_from_the_learned_potential_A": [[1.45, 1.14, 7.26], [1.45, 4.31, 7.28], [0.0, 5.53, 7.52], [1.45, 2.72, 8.1], [0.0, 2.7, 9.11], [0.0, 5.56, 9.34], [1.45, 5.52, 10.3], [0.0, 2.8, 11.0], [1.45, 3.97, 11.09], [1.45, 1.45, 11.19], [0.0, 2.64, 12.94], [2.9, 0.11, 13.07], [1.45, 1.28, 13.11], [0.0, 4.16, 13.88], [1.45, 4.11, 14.86], [1.45, 1.41, 14.97], [0.0, 1.36, 15.95], [1.45, 4.23, 16.72], [0.0, 5.41, 16.76], [2.9, 2.88, 16.89], [1.45, 4.06, 18.64], [1.45, 1.53, 18.77], [0.0, 2.71, 18.81], [1.45, 5.59, 19.58], [0.0, 5.54, 20.56], [0.0, 2.83, 20.67], [1.45, 2.78, 21.65], [0.0, 0.05, 22.42], [1.45, 1.23, 22.46], [1.45, 4.31, 22.59], [5.8, 5.49, 24.35], [2.89, 2.98, 24.46], [1.45, 4.15, 24.54], [0.06, 1.42, 25.23], [1.45, 1.37, 26.29], [1.45, 4.23, 26.45], [2.9, 4.21, 27.45], [1.45, 1.36, 28.39], [2.95, 2.62, 28.3], [2.99, 0.16, 28.24], [1.45, 6.75, 7.26], [1.45, 9.92, 7.28], [0.0, 11.14, 7.52], [1.45, 8.33, 8.1], [0.0, 8.31, 9.11], [0.0, 11.17, 9.34], [1.45, 11.13, 10.3], [0.0, 8.41, 11.0], [1.45, 9.57, 11.09], [1.45, 7.06, 11.19], [0.0, 8.25, 12.94], [2.9, 5.72, 13.07], [1.45, 6.89, 13.11], [0.0, 9.77, 13.88], [1.45, 9.72, 14.86], [1.45, 7.02, 14.97], [0.0, 6.97, 15.95], [1.45, 9.84, 16.72], [0.0, 11.02, 16.76], [2.9, 8.49, 16.89], [1.45, 9.67, 18.64], [1.45, 7.14, 18.77], [0.0, 8.32, 18.81], [1.45, 11.2, 19.58], [0.0, 11.15, 20.56], [0.0, 8.44, 20.67], [1.45, 8.39, 21.65], [0.0, 5.66, 22.42], [1.45, 6.84, 22.46], [1.45, 9.92, 22.59], [0.02, 11.09, 24.35], [2.91, 8.59, 24.47], [1.45, 9.76, 24.54], [0.0, 7.03, 25.24], [1.45, 6.99, 26.21], [1.45, 9.86, 26.45], [2.9, 9.84, 27.46], [1.45, 7.02, 28.03], [2.9, 8.24, 28.27], [2.91, 5.8, 28.29], [1.45, 12.36, 7.26], [1.45, 15.53, 7.28], [0.0, 16.75, 7.52], [1.45, 13.94, 8.1], [0.0, 13.92, 9.11], [0.0, 16.78, 9.34], [1.45, 16.74, 10.3], [0.0, 14.02, 11.0], [1.45, 15.18, 11.09], [1.45, 12.67, 11.19], [0.0, 13.86, 12.94], [2.9, 11.33, 13.07], [1.45, 12.5, 13.11], [0.0, 15.38, 13.88], [1.45, 15.33, 14.86], [1.45, 12.63, 14.97], [0.0, 12.58, 15.95], [1.45, 15.45, 16.72], [0.0, 16.63, 16.76], [2.9, 14.1, 16.89], [1.45, 15.28, 18.64], [1.45, 12.75, 18.77], [0.0, 13.93, 18.81], [1.45, 16.81, 19.58], [0.0, 16.76, 20.56], [0.0, 14.05, 20.67], [1.45, 14.0, 21.65], [0.0, 11.27, 22.42], [1.45, 12.45, 22.46], [1.45, 15.53, 22.59], [0.02, 16.71, 24.33], [2.89, 14.19, 24.44], [1.45, 15.37, 24.51], [0.06, 12.64, 25.23], [1.45, 12.62, 26.3], [1.44, 15.46, 26.4], [2.91, 15.44, 27.36], [1.45, 12.68, 28.39], [2.99, 13.88, 28.22], [2.95, 11.42, 28.32], [4.35, 1.14, 7.26], [4.35, 4.31, 7.28], [2.9, 5.53, 7.52], [4.36, 2.72, 8.1], [2.9, 2.7, 9.11], [2.9, 5.56, 9.34], [4.35, 5.52, 10.3], [2.9, 2.8, 11.0], [4.36, 3.97, 11.09], [4.36, 1.45, 11.19], [2.9, 2.64, 12.94], [5.81, 0.11, 13.07], [4.35, 1.28, 13.11], [2.9, 4.16, 13.88], [4.35, 4.11, 14.86], [4.35, 1.41, 14.97], [2.9, 1.36, 15.95], [4.35, 4.23, 16.72], [2.9, 5.41, 16.76], [5.81, 2.88, 16.89], [4.35, 4.06, 18.64], [4.35, 1.53, 18.77], [2.9, 2.71, 18.81], [4.35, 5.59, 19.58], [2.9, 5.54, 20.56], [2.9, 2.83, 20.67], [4.35, 2.78, 21.65], [2.9, 0.05, 22.42], [4.35, 1.23, 22.46], [4.35, 4.31, 22.59], [2.9, 5.49, 24.35], [0.02, 2.98, 24.46], [4.35, 4.13, 24.54], [2.85, 1.41, 25.23], [4.36, 1.39, 26.09], [4.35, 4.22, 26.44], [0.0, 4.21, 27.45], [4.36, 1.46, 27.82], [5.76, 2.63, 28.3], [5.71, 0.16, 28.25], [4.35, 6.75, 7.26], [4.35, 9.92, 7.28], [2.9, 11.14, 7.52], [4.36, 8.33, 8.1], [2.9, 8.31, 9.11], [2.9, 11.17, 9.34], [4.35, 11.13, 10.3], [2.9, 8.41, 11.0], [4.36, 9.57, 11.09], [4.36, 7.06, 11.19], [2.9, 8.25, 12.94], [5.81, 5.72, 13.07], [4.35, 6.89, 13.11], [2.9, 9.77, 13.88], [4.35, 9.72, 14.86], [4.35, 7.02, 14.97], [2.9, 6.97, 15.95], [4.35, 9.84, 16.72], [2.9, 11.02, 16.76], [5.81, 8.49, 16.89], [4.35, 9.67, 18.64], [4.35, 7.14, 18.77], [2.9, 8.32, 18.81], [4.35, 11.2, 19.58], [2.9, 11.15, 20.56], [2.9, 8.44, 20.67], [4.35, 8.39, 21.65], [2.9, 5.66, 22.42], [4.35, 6.84, 22.46], [4.35, 9.92, 22.59], [2.89, 11.09, 24.35], [5.81, 8.59, 24.47], [4.36, 9.76, 24.54], [2.91, 7.03, 25.24], [4.36, 6.99, 26.22], [4.36, 9.87, 26.45], [0.0, 9.84, 27.46], [4.36, 7.02, 28.03], [0.0, 8.24, 28.27], [0.0, 5.8, 28.29], [4.35, 12.36, 7.26], [4.35, 15.53, 7.28], [2.9, 16.75, 7.52], [4.36, 13.94, 8.1], [2.9, 13.92, 9.11], [2.9, 16.78, 9.34], [4.35, 16.74, 10.3], [2.9, 14.02, 11.0], [4.36, 15.18, 11.09], [4.36, 12.67, 11.19], [2.9, 13.86, 12.94], [5.81, 11.33, 13.07], [4.35, 12.5, 13.11], [2.9, 15.38, 13.88], [4.35, 15.33, 14.86], [4.35, 12.63, 14.97], [2.9, 12.58, 15.95], [4.35, 15.45, 16.72], [2.9, 16.63, 16.76], [5.81, 14.1, 16.89], [4.35, 15.28, 18.64], [4.35, 12.75, 18.77], [2.9, 13.93, 18.81], [4.35, 16.81, 19.58], [2.9, 16.76, 20.56], [2.9, 14.05, 20.67], [4.35, 14.0, 21.65], [2.9, 11.27, 22.42], [4.35, 12.45, 22.46], [4.35, 15.53, 22.59], [2.88, 16.7, 24.33], [0.01, 14.19, 24.43], [4.35, 15.35, 24.5], [2.85, 12.64, 25.24], [4.36, 12.59, 26.1], [4.35, 15.46, 26.35], [5.79, 15.44, 27.37], [4.36, 12.57, 27.83], [5.71, 13.88, 28.23], [5.77, 11.42, 28.32], [1.37, 5.14, 53.22], [1.38, 8.98, 53.22], [3.89, 9.43, 53.17], [3.88, 4.7, 53.18], [5.52, 7.06, 52.48], [2.81, 7.06, 52.1], [4.29, 8.56, 51.58], [4.28, 5.55, 51.58], [0.1, 4.69, 51.1], [0.11, 9.42, 51.09], [3.07, 9.4, 50.4], [3.07, 4.72, 50.4], [4.51, 7.06, 50.01], [1.4, 7.06, 49.78], [1.37, 15.48, 49.44], [1.35, 2.87, 49.68], [1.36, 11.26, 49.69], [4.06, 15.47, 49.39], [5.66, 13.17, 49.03], [5.66, 0.95, 49.03], [2.71, 1.06, 48.53], [2.71, 13.07, 48.53], [4.24, 5.12, 48.04], [4.24, 9.02, 48.04], [4.29, 13.96, 48.04], [4.29, 0.16, 48.03], [1.05, 9.46, 47.87], [1.05, 4.67, 47.87], [5.69, 15.47, 47.33], [2.53, 7.06, 47.21], [3.02, 15.48, 47.02], [5.74, 7.06, 46.76], [4.58, 13.1, 46.35], [4.58, 1.03, 46.35], [1.37, 0.6, 46.2], [1.37, 13.53, 46.2], [1.37, 8.56, 46.22], [1.37, 5.56, 46.21], [2.98, 4.74, 45.71], [2.98, 9.39, 45.71], [0.17, 9.42, 45.05], [0.17, 4.71, 45.04], [1.6, 7.06, 44.69], [4.29, 7.06, 44.46], [4.23, 15.48, 44.43], [4.26, 2.86, 44.44], [4.26, 11.27, 44.45], [1.11, 15.48, 44.2], [2.54, 13.12, 43.85], [2.55, 1.0, 43.85], [5.53, 0.97, 43.18], [5.53, 13.16, 43.18], [1.34, 5.11, 42.69], [1.34, 9.02, 42.7], [1.35, 13.98, 42.67], [1.35, 0.15, 42.67], [3.94, 9.43, 42.55], [3.94, 4.69, 42.54], [2.78, 15.48, 42.13], [5.44, 7.06, 41.88], [0.18, 15.48, 41.68], [2.84, 7.06, 41.44], [1.68, 13.1, 41.03], [1.68, 1.03, 41.02], [4.28, 0.6, 40.87], [4.28, 13.53, 40.87], [4.27, 8.56, 40.9], [4.27, 5.56, 40.89], [0.08, 4.74, 40.39], [0.08, 9.39, 40.39], [3.07, 9.42, 39.72], [3.07, 4.71, 39.72], [4.51, 7.06, 39.37], [1.39, 7.06, 39.14], [1.33, 15.48, 39.11], [1.36, 2.86, 39.12], [1.36, 11.27, 39.12], [4.02, 15.48, 38.88], [5.44, 13.12, 38.52], [5.45, 1.0, 38.53], [2.63, 0.97, 37.86], [2.63, 13.16, 37.86], [4.24, 5.11, 37.37], [4.25, 9.02, 37.37], [4.25, 13.98, 37.35], [4.25, 0.15, 37.35], [1.04, 9.43, 37.23], [1.04, 4.69, 37.22], [5.67, 15.48, 36.76], [2.6, 7.06, 36.55], [3.08, 15.48, 36.36], [5.74, 7.06, 36.24], [4.55, 13.06, 35.71], [4.56, 1.07, 35.71], [1.4, 0.6, 35.47], [1.4, 13.53, 35.47], [1.34, 8.57, 35.54], [1.34, 5.56, 35.54], [2.91, 4.65, 35.05], [2.91, 9.48, 35.05], [5.77, 9.34, 34.54], [5.77, 4.79, 34.53], [1.57, 7.06, 34.18], [4.27, 7.07, 34.13], [4.31, 15.48, 33.84], [4.3, 2.87, 33.91], [4.29, 11.26, 33.89], [1.35, 15.48, 33.62], [2.8, 13.15, 32.96], [2.8, 0.97, 32.96], [5.77, 1.0, 32.85], [5.77, 13.13, 32.85], [1.4, 13.98, 31.99], [1.4, 0.13, 32.0], [2.77, 15.47, 31.4], [0.08, 15.47, 31.33], [1.47, 13.04, 30.33], [1.46, 1.05, 30.32], [4.3, 0.7, 30.63], [4.3, 13.46, 30.61]], "relaxed_positions_A": [[1.45, 1.14, 7.26], [1.45, 4.31, 7.28], [0.0, 5.53, 7.52], [1.45, 2.72, 8.1], [0.0, 2.7, 9.11], [0.0, 5.56, 9.34], [1.45, 5.52, 10.3], [0.0, 2.8, 11.0], [1.45, 3.97, 11.09], [1.45, 1.45, 11.19], [0.0, 2.64, 12.94], [2.9, 0.11, 13.07], [1.45, 1.28, 13.11], [0.0, 4.16, 13.88], [1.45, 4.11, 14.86], [1.45, 1.41, 14.97], [0.0, 1.36, 15.95], [1.45, 4.23, 16.72], [0.0, 5.41, 16.76], [2.9, 2.88, 16.89], [1.45, 4.06, 18.64], [1.45, 1.53, 18.77], [0.0, 2.71, 18.81], [1.45, 5.59, 19.58], [0.0, 5.54, 20.56], [0.0, 2.83, 20.67], [1.45, 2.78, 21.65], [0.0, 0.05, 22.42], [1.45, 1.23, 22.46], [1.45, 4.31, 22.59], [5.8, 5.49, 24.36], [2.89, 2.98, 24.47], [1.45, 4.15, 24.55], [0.05, 1.41, 25.25], [1.45, 1.38, 26.3], [1.45, 4.24, 26.45], [2.9, 4.21, 27.46], [1.45, 1.35, 28.42], [2.95, 2.63, 28.31], [2.98, 0.16, 28.25], [1.45, 6.75, 7.26], [1.45, 9.92, 7.28], [0.0, 11.14, 7.52], [1.45, 8.33, 8.1], [0.0, 8.31, 9.11], [0.0, 11.17, 9.34], [1.45, 11.13, 10.3], [0.0, 8.41, 11.0], [1.45, 9.57, 11.09], [1.45, 7.06, 11.19], [0.0, 8.25, 12.94], [2.9, 5.72, 13.07], [1.45, 6.89, 13.11], [0.0, 9.77, 13.88], [1.45, 9.72, 14.86], [1.45, 7.02, 14.97], [0.0, 6.97, 15.95], [1.45, 9.84, 16.72], [0.0, 11.02, 16.76], [2.9, 8.49, 16.89], [1.45, 9.67, 18.64], [1.45, 7.14, 18.77], [0.0, 8.32, 18.81], [1.45, 11.2, 19.58], [0.0, 11.15, 20.56], [0.0, 8.44, 20.67], [1.45, 8.39, 21.65], [0.0, 5.66, 22.42], [1.45, 6.84, 22.46], [1.45, 9.92, 22.59], [0.01, 11.09, 24.35], [2.9, 8.59, 24.48], [1.45, 9.76, 24.55], [-0.0, 7.03, 25.25], [1.45, 6.99, 26.22], [1.45, 9.84, 26.45], [2.9, 9.84, 27.46], [1.45, 7.01, 28.03], [2.9, 8.24, 28.28], [2.9, 5.79, 28.31], [1.45, 12.36, 7.26], [1.45, 15.53, 7.28], [0.0, 16.75, 7.52], [1.45, 13.94, 8.1], [0.0, 13.92, 9.11], [0.0, 16.78, 9.34], [1.45, 16.74, 10.3], [0.0, 14.02, 11.0], [1.45, 15.18, 11.09], [1.45, 12.67, 11.19], [0.0, 13.86, 12.94], [2.9, 11.33, 13.07], [1.45, 12.5, 13.11], [0.0, 15.38, 13.88], [1.45, 15.33, 14.86], [1.45, 12.63, 14.97], [0.0, 12.58, 15.95], [1.45, 15.45, 16.72], [0.0, 16.63, 16.76], [2.9, 14.1, 16.89], [1.45, 15.28, 18.64], [1.45, 12.75, 18.77], [0.0, 13.93, 18.81], [1.45, 16.81, 19.58], [0.0, 16.76, 20.56], [0.0, 14.05, 20.67], [1.45, 14.0, 21.65], [0.0, 11.27, 22.42], [1.45, 12.45, 22.46], [1.45, 15.53, 22.59], [0.01, 16.7, 24.34], [2.89, 14.19, 24.45], [1.45, 15.36, 24.52], [0.05, 12.64, 25.25], [1.45, 12.6, 26.3], [1.45, 15.46, 26.41], [2.91, 15.44, 27.37], [1.45, 12.69, 28.42], [2.98, 13.88, 28.22], [2.95, 11.41, 28.34], [4.35, 1.14, 7.26], [4.35, 4.31, 7.28], [2.9, 5.53, 7.52], [4.36, 2.72, 8.1], [2.9, 2.7, 9.11], [2.9, 5.56, 9.34], [4.35, 5.52, 10.3], [2.9, 2.8, 11.0], [4.36, 3.97, 11.09], [4.36, 1.45, 11.19], [2.9, 2.64, 12.94], [5.81, 0.11, 13.07], [4.35, 1.28, 13.11], [2.9, 4.16, 13.88], [4.35, 4.11, 14.86], [4.35, 1.41, 14.97], [2.9, 1.36, 15.95], [4.35, 4.23, 16.72], [2.9, 5.41, 16.76], [5.81, 2.88, 16.89], [4.35, 4.06, 18.64], [4.35, 1.53, 18.77], [2.9, 2.71, 18.81], [4.35, 5.59, 19.58], [2.9, 5.54, 20.56], [2.9, 2.83, 20.67], [4.35, 2.78, 21.65], [2.9, 0.05, 22.42], [4.35, 1.23, 22.46], [4.35, 4.31, 22.59], [2.9, 5.49, 24.36], [0.01, 2.98, 24.47], [4.35, 4.13, 24.54], [2.85, 1.41, 25.25], [4.35, 1.4, 26.11], [4.35, 4.22, 26.44], [0.0, 4.21, 27.46], [4.36, 1.45, 27.84], [5.76, 2.63, 28.31], [5.72, 0.16, 28.25], [4.35, 6.75, 7.26], [4.35, 9.92, 7.28], [2.9, 11.14, 7.52], [4.36, 8.33, 8.1], [2.9, 8.31, 9.11], [2.9, 11.17, 9.34], [4.35, 11.13, 10.3], [2.9, 8.41, 11.0], [4.36, 9.57, 11.09], [4.36, 7.06, 11.19], [2.9, 8.25, 12.94], [5.81, 5.72, 13.07], [4.35, 6.89, 13.11], [2.9, 9.77, 13.88], [4.35, 9.72, 14.86], [4.35, 7.02, 14.97], [2.9, 6.97, 15.95], [4.35, 9.84, 16.72], [2.9, 11.02, 16.76], [5.81, 8.49, 16.89], [4.35, 9.67, 18.64], [4.35, 7.14, 18.77], [2.9, 8.32, 18.81], [4.35, 11.2, 19.58], [2.9, 11.15, 20.56], [2.9, 8.44, 20.67], [4.35, 8.39, 21.65], [2.9, 5.66, 22.42], [4.35, 6.84, 22.46], [4.35, 9.92, 22.59], [2.89, 11.09, 24.35], [5.8, 8.59, 24.48], [4.35, 9.77, 24.55], [2.9, 7.03, 25.25], [4.35, 6.99, 26.22], [4.35, 9.86, 26.45], [0.0, 9.84, 27.46], [4.35, 7.01, 28.03], [-0.0, 8.24, 28.28], [-0.0, 5.79, 28.3], [4.35, 12.36, 7.26], [4.35, 15.53, 7.28], [2.9, 16.75, 7.52], [4.36, 13.94, 8.1], [2.9, 13.92, 9.11], [2.9, 16.78, 9.34], [4.35, 16.74, 10.3], [2.9, 14.02, 11.0], [4.36, 15.18, 11.09], [4.36, 12.67, 11.19], [2.9, 13.86, 12.94], [5.81, 11.33, 13.07], [4.35, 12.5, 13.11], [2.9, 15.38, 13.88], [4.35, 15.33, 14.86], [4.35, 12.63, 14.97], [2.9, 12.58, 15.95], [4.35, 15.45, 16.72], [2.9, 16.63, 16.76], [5.81, 14.1, 16.89], [4.35, 15.28, 18.64], [4.35, 12.75, 18.77], [2.9, 13.93, 18.81], [4.35, 16.81, 19.58], [2.9, 16.76, 20.56], [2.9, 14.05, 20.67], [4.35, 14.0, 21.65], [2.9, 11.27, 22.42], [4.35, 12.45, 22.46], [4.35, 15.53, 22.59], [2.89, 16.7, 24.34], [0.01, 14.19, 24.45], [4.35, 15.35, 24.51], [2.85, 12.64, 25.25], [4.35, 12.58, 26.11], [4.35, 15.46, 26.36], [5.79, 15.44, 27.38], [4.35, 12.57, 27.85], [5.71, 13.88, 28.23], [5.76, 11.41, 28.34], [1.37, 5.13, 53.22], [1.38, 8.97, 53.22], [3.89, 9.42, 53.17], [3.88, 4.69, 53.18], [5.53, 7.05, 52.48], [2.81, 7.05, 52.1], [4.29, 8.55, 51.58], [4.29, 5.54, 51.58], [0.11, 4.68, 51.1], [0.11, 9.41, 51.09], [3.08, 9.39, 50.4], [3.07, 4.71, 50.4], [4.52, 7.05, 50.01], [1.4, 7.06, 49.78], [1.37, 15.47, 49.44], [1.36, 2.86, 49.68], [1.36, 11.25, 49.69], [4.06, 15.47, 49.39], [5.66, 13.16, 49.03], [5.67, 0.94, 49.03], [2.71, 1.05, 48.53], [2.71, 13.06, 48.53], [4.24, 5.11, 48.04], [4.24, 9.01, 48.04], [4.29, 13.96, 48.04], [4.29, 0.15, 48.03], [1.06, 9.45, 47.87], [1.06, 4.66, 47.87], [5.69, 15.47, 47.33], [2.54, 7.05, 47.21], [3.02, 15.47, 47.02], [5.75, 7.05, 46.76], [4.59, 13.09, 46.35], [4.59, 1.02, 46.35], [1.38, 0.59, 46.2], [1.38, 13.52, 46.2], [1.37, 8.55, 46.22], [1.37, 5.56, 46.21], [2.99, 4.73, 45.71], [2.99, 9.38, 45.71], [0.17, 9.41, 45.05], [0.17, 4.7, 45.04], [1.61, 7.06, 44.69], [4.29, 7.06, 44.46], [4.24, 15.47, 44.43], [4.26, 2.85, 44.44], [4.27, 11.26, 44.45], [1.12, 15.47, 44.2], [2.55, 13.11, 43.85], [2.55, 0.99, 43.85], [5.54, 0.96, 43.18], [5.54, 13.15, 43.18], [1.35, 5.1, 42.69], [1.35, 9.01, 42.7], [1.35, 13.97, 42.67], [1.35, 0.14, 42.67], [3.94, 9.43, 42.55], [3.94, 4.68, 42.54], [2.78, 15.47, 42.13], [5.44, 7.06, 41.88], [0.19, 15.47, 41.68], [2.85, 7.05, 41.44], [1.68, 13.09, 41.03], [1.68, 1.02, 41.02], [4.28, 0.59, 40.87], [4.28, 13.52, 40.87], [4.28, 8.55, 40.9], [4.28, 5.56, 40.89], [0.09, 4.73, 40.39], [0.08, 9.38, 40.39], [3.07, 9.41, 39.72], [3.07, 4.7, 39.72], [4.51, 7.06, 39.37], [1.39, 7.06, 39.14], [1.33, 15.47, 39.11], [1.36, 2.85, 39.12], [1.36, 11.26, 39.12], [4.02, 15.47, 38.88], [5.45, 13.11, 38.52], [5.45, 0.99, 38.53], [2.64, 0.96, 37.86], [2.64, 13.15, 37.86], [4.25, 5.1, 37.37], [4.25, 9.01, 37.37], [4.25, 13.97, 37.35], [4.25, 0.14, 37.35], [1.04, 9.43, 37.23], [1.04, 4.68, 37.22], [5.68, 15.47, 36.75], [2.59, 7.06, 36.56], [3.08, 15.47, 36.36], [5.74, 7.05, 36.23], [4.55, 13.07, 35.7], [4.56, 1.04, 35.7], [1.4, 0.6, 35.5], [1.4, 13.51, 35.5], [1.35, 8.56, 35.55], [1.34, 5.55, 35.54], [2.93, 4.64, 35.06], [2.93, 9.47, 35.06], [5.78, 9.33, 34.52], [5.79, 4.79, 34.52], [1.6, 7.06, 34.19], [4.27, 7.06, 34.1], [4.31, 15.47, 33.89], [4.3, 2.89, 33.9], [4.3, 11.22, 33.89], [1.36, 15.47, 33.59], [2.82, 13.16, 32.94], [2.82, 0.94, 32.94], [5.78, 0.98, 32.85], [5.78, 13.13, 32.85], [1.41, 13.98, 32.0], [1.41, 0.12, 32.0], [2.77, 15.47, 31.38], [0.09, 15.47, 31.32], [1.46, 13.03, 30.32], [1.46, 1.07, 30.32], [4.31, 0.66, 30.67], [4.31, 13.46, 30.66]], "largest_force_eV_per_A": 0.035}, "notes_on_the_results": {"warnings": ["Ba₄Ta₂O₉'s bare levels, and so the dipole, are those of its partly filled plane, and may be far from a real surface's. So may the line-up, where the crystals hardly bond."]}, "run_times": ["structure search with the learned potential PET-MAD and D3 (360 atoms): 1,644 s on 16 vCPUs (AMD EPYC).", "r²SCAN+rVV10 potentials and edges of a bulk crystal in our DFT code, 2 runs (10 to 30 atoms): 5 to 9 s each on 16 vCPUs (AMD EPYC, Intel Xeon).", "HSE06 band edges of a bulk crystal in our DFT code (10 atoms): 27 s on 16 vCPUs (Intel Xeon).", "HSE06 band edges of a bulk crystal in our DFT code (30 atoms): 21 s on 60 vCPUs (AMD EPYC).", "r²SCAN+rVV10 relaxation of a slab in our DFT code (360 atoms): 1,478 s on 60 vCPUs (Intel Xeon).", "r²SCAN+rVV10 single point of a slab in our DFT code (360 atoms): 406 s on 60 vCPUs (Intel Xeon).", "r²SCAN+rVV10 relaxation of a slab in our DFT code, 2 runs (120 to 240 atoms): 227 to 430 s each on 16 vCPUs (AMD EPYC, Intel Xeon).", "r²SCAN+rVV10 single point of a slab in our DFT code, 2 runs (120 to 240 atoms): 166 to 230 s each on 16 vCPUs (AMD EPYC, Intel Xeon)."]}